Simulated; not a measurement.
{"material": "R-3m Ba₃As₂O₈(01-12) on F-43m InSb(110)", "family": "junctions of semiconductors and insulators", "design": {"substrate": "InSb", "film": "Ba3As2O8", "fit": 1}, "method": "One abrupt interface between two stoichiometric slabs in vacuum, at 0 K, with the film strained to the substrate. Indices are on the axes of each space group's standard setting. Each crystal was relaxed beforehand in r²SCAN+rVV10 in VASP. The learned potential PET-MAD ranked its faces and endings, and with D3 chose the arrangement, and but for magnetic metals and some other magnets set the film's thinning and inner displacements and each slab's far face, which DFT holds as they are. r²SCAN+rVV10 in our DFT code (PAW, 480 eV, dipole correction) relaxed up to 6 Å on each side of the interface, and the same atoms of each slab alone, for up to three pairs of endings. The values are those of the pair with the highest work of separation less the cost of its two cuts, which is the potential's less what the bare slabs gain in DFT. Band edges are those of the unstrained bulk crystals in HSE06, plus any spin–orbit shift from r²SCAN in VASP, lined up by the atoms' potentials in each slab's middle, and followed to the interface along any field there.", "check_against_measurements": {"summary": "The valence offsets were compared with published measurements on 103 pairs, whatever face was measured, and the conduction offsets on 40, many of them derived from measured gaps. They were 0.91 and 0.93 eV off (root mean square). Half of the valence offsets were within 0.38 eV, but 19 missed by over 1 eV, and the worst by 3.9 eV. Sorted afterwards, those with a face that is said to be made neutral by a partly filled plane, or with a warning of a field, did no better than predicting no change, and those with a gap of over 6 eV were about 1.2 eV off. The work and the dipole are unchecked. About a fifth of the library was added after this comparison: most of its magnets, ordered alloys and semimetals, every crystal of over 24 atoms, and those with Pr, Nd or a noble gas.", "properties": {"valence offset": {"bar": "missed, with a mean error in a change of 0.92 eV, against a bar of 0.35 and 1.76 for predicting no change", "least_change_taken_as_resolved": "0.95 eV"}, "conduction offset": {"bar": "missed, with a mean error in a change of 0.70 eV, against a bar of 0.35 and 1.42 for predicting no change", "least_change_taken_as_resolved": "0.95 eV"}}}, "known_limit": "Our DFT code often warns that a k-mesh, which is shifted off Γ, lacks the crystal's symmetry. For 107 bulk crystals with that warning, the HSE06 gaps were within 0.1 eV of VASP's. Its effect on the slabs is untested.", "warnings": ["Nothing tests how far the two crystals would react in time, or whether this interface could be grown. Other faces, endings or oxygen contents can give very different values."], "caution": "Some of these results are doubtful; see the notes after them.", "substrate": {"formula": "InSb", "space_group": "F-43m", "lattice_lengths_A": [6.528, 6.528, 6.528], "face": "(110)", "cells_in_the_ending": 1, "outer_planes_before_relaxing": "InSb, InSb at 2.3 Å", "on_the_relaxed_bare_face": "each element's outermost atom lies at a depth of 0.0 Å for Sb and 0.8 Å for In", "hse06_gap_eV": 0.09, "r2scan_rvv10_gap_without_spin_orbit_coupling_eV": 0.09, "spin_orbit_coupling_included": true, "bare_ionisation_energy_eV": 4.59, "bare_electron_affinity_eV": 4.5}, "film": {"formula": "Ba3As2O8", "space_group": "R-3m", "lattice_lengths_A": [5.752, 5.752, 21.204], "face": "(01-12)", "cells_in_the_ending": 1, "outer_planes_before_relaxing": "BaO, O at 0.5 Å, As at 1.2 Å, BaO₄ at 2.0 Å", "on_the_relaxed_bare_face": "each element's outermost atom lies at a depth of 0.0 Å for O, 0.5 Å for Ba and 1.2 Å for As", "note": "The lattice lengths are the unstrained crystal's, and the bare levels the strained film's.", "hse06_gap_eV": 6.27, "r2scan_rvv10_gap_without_spin_orbit_coupling_eV": 5.1, "spin_orbit_coupling_included": true, "bare_ionisation_energy_eV": 6.88, "bare_electron_affinity_eV": 0.61}, "fit": "2 cells of Ba₃As₂O₈(01-12) on 3 of InSb(110), with [01-1-1] along [1-1-2], in 90.4 Å² and 164 atoms; the film is strained by +2.4% and −1.7% in the plane and −0.2% along its normal", "values": {"valence_offset_eV": -3.34, "conduction_offset_eV": 2.84, "work_of_separation_J_per_m2": 0.41, "shortest_distance_across_A": 2.23, "interface_dipole_eV": -1.06, "alignment": "straddling (type I), with the lower conduction edge in InSb and the higher valence edge in InSb"}, "standard_errors": {}, "definitions": {"valence_offset_eV": "The film's valence edge less the substrate's.", "conduction_offset_eV": "The film's conduction edge less the substrate's.", "work_of_separation_J_per_m2": "The energy to part the interface into two relaxed slabs, with the film still strained.", "shortest_distance_across_A": "The shortest distance between an atom of the substrate and one of the film.", "interface_dipole_eV": "How far joining raises the film's levels against the substrate's, from where a common vacuum level puts them."}, "search": ["the learned potential PET-MAD, with D3's dispersion, relaxed 32 placings, and has a work of separation of 0.44 J/m² for this one", "InSb ends, before relaxing and in one cell of its face, in InSb, InSb at 2.3 Å", "Ba₃As₂O₈ ends, before relaxing and in one cell of its face, in BaO, O at 0.5 Å, As at 1.2 Å, BaO₄ at 2.0 Å"], "other_endings": [], "bonding": "shortest distance across 2.23 Å (O–In, the film's atom first); contacts within 1.17 times their covalent radii and 0.7 Å of both atoms' shortest: O–In 2.2 per nm² at 2.23–2.25 Å, Ba–Sb 5.5 per nm² at 3.39–3.93 Å, Ba–In 1.1 per nm² at 3.65 Å", "structure": {"cell_A": [[4.616, 6.528, 0.0], [-9.231, 6.528, 0.0], [0.0, 0.0, 56.0]], "symbols": "In Sb In Sb In Sb In Sb In Sb In Sb In Sb In Sb In Sb In Sb In Sb In Sb In Sb In Sb In Sb In Sb In Sb In Sb In Sb In Sb In Sb In Sb In Sb In Sb In Sb In Sb In Sb In Sb In Sb In Sb O Ba O As O O Ba O O As O Ba O O Ba O As O O Ba O O As O Ba O O Ba O As O O Ba O O As O Ba O O Ba O As O O Ba O O As O Ba O O Ba O As O O Ba O O As O Ba O O Ba O As O O Ba O O As O Ba O O Ba O As O O Ba O O As O Ba O O Ba O As O O Ba O O As O Ba O", "substrate_atoms": 60, "positions_from_the_learned_potential_A": [[-2.31, 10.26, 8.43], [-4.62, 11.63, 7.62], [-4.61, 6.47, 10.12], [-2.3, 8.11, 10.21], [-2.31, 9.79, 12.49], [-4.62, 11.42, 12.49], [-4.62, 6.53, 14.79], [-2.31, 8.16, 14.79], [-2.31, 9.79, 17.1], [-4.62, 11.42, 17.1], [-4.62, 6.53, 19.41], [-2.31, 8.16, 19.41], [-2.31, 9.79, 21.72], [-4.62, 11.42, 21.72], [-4.62, 6.53, 24.03], [-2.31, 8.16, 24.03], [-2.43, 9.72, 26.4], [-4.6, 11.57, 26.5], [-4.78, 6.46, 28.72], [-2.38, 7.96, 28.6], [2.3, 3.73, 8.43], [0.0, 5.1, 7.62], [-4.61, 13.0, 10.12], [-6.92, 8.11, 10.21], [2.31, 3.26, 12.49], [-0.0, 4.9, 12.49], [0.0, 0.0, 14.79], [-6.92, 8.16, 14.79], [-6.92, 9.79, 17.1], [-0.0, 4.9, 17.1], [0.0, 0.0, 19.41], [-6.92, 8.16, 19.41], [2.31, 3.26, 21.72], [-0.0, 4.9, 21.72], [0.0, 0.0, 24.03], [-6.92, 8.16, 24.03], [-6.7, 9.67, 26.43], [0.12, 4.7, 26.15], [-0.06, 0.66, 28.57], [-6.79, 8.42, 28.95], [-2.31, 3.73, 8.43], [-4.62, 5.1, 7.62], [0.01, 6.47, 10.12], [2.31, 8.11, 10.21], [-2.31, 3.26, 12.49], [-4.62, 4.9, 12.49], [0.0, 6.53, 14.79], [-2.31, 1.63, 14.79], [-2.31, 3.26, 17.1], [-4.62, 4.9, 17.1], [0.0, 6.53, 19.41], [2.31, 8.16, 19.41], [-2.31, 3.26, 21.72], [-4.62, 4.9, 21.72], [0.0, 6.53, 24.03], [-2.31, 1.63, 24.03], [-2.39, 3.43, 26.17], [-4.77, 4.89, 26.34], [0.04, 6.97, 27.69], [-2.45, 2.07, 28.57], [-0.6, 6.01, 48.38], [-2.51, 8.2, 47.88], [-2.2, 3.74, 47.63], [-1.28, 5.05, 47.17], [-0.43, 8.73, 46.35], [-2.7, 10.33, 46.35], [-4.84, 4.91, 46.21], [-4.6, 7.72, 46.19], [-2.27, 6.06, 46.19], [0.85, 8.06, 45.47], [-7.5, 6.03, 44.71], [-2.48, 8.24, 44.35], [0.15, 7.07, 44.26], [-4.17, 5.88, 43.82], [-1.5, 4.73, 43.67], [-1.11, 10.16, 43.3], [-4.85, 4.89, 42.61], [-3.96, 8.51, 41.92], [-1.72, 6.98, 41.93], [0.83, 8.03, 41.77], [-3.62, 4.28, 41.61], [-5.85, 5.82, 41.6], [-2.72, 7.9, 40.92], [-1.81, 9.14, 40.21], [-1.45, 4.81, 39.91], [-3.44, 6.92, 39.73], [-3.08, 2.47, 39.3], [-5.07, 4.58, 39.12], [-0.09, 6.78, 38.82], [0.82, 8.02, 38.1], [-2.9, 5.11, 37.42], [-5.28, 6.84, 37.43], [-2.73, 7.89, 37.26], [-2.56, 10.67, 37.11], [-0.18, 8.94, 37.1], [-1.67, 4.5, 36.42], [-5.46, 9.05, 35.71], [-5.03, 4.67, 35.35], [-2.32, 3.51, 35.19], [-2.0, 8.86, 34.72], [0.6, 7.63, 34.72], [-3.75, 6.71, 34.5], [-2.83, 7.82, 33.64], [-6.47, 5.18, 32.83], [-4.13, 3.75, 32.62], [-1.46, 4.25, 32.72], [-1.64, 7.02, 32.74], [-3.85, 8.8, 32.72], [-5.32, 4.61, 31.73], [-4.66, 5.92, 30.85], [-4.07, 10.48, 30.81], [-1.44, 10.05, 30.68], [-5.22, 9.28, 48.38], [2.1, 4.93, 47.88], [-6.82, 7.0, 47.63], [-5.89, 8.31, 47.17], [-5.05, 11.99, 46.35], [1.91, 7.07, 46.35], [-0.22, 1.65, 46.21], [0.01, 4.45, 46.19], [-6.89, 9.33, 46.19], [-3.77, 11.32, 45.47], [-2.89, 2.76, 44.71], [2.13, 4.97, 44.35], [-4.46, 10.33, 44.26], [0.45, 2.61, 43.82], [-6.12, 8.0, 43.67], [3.51, 6.89, 43.3], [-0.23, 1.63, 42.61], [0.66, 5.25, 41.92], [-6.34, 10.24, 41.93], [-3.79, 11.29, 41.77], [-8.23, 7.54, 41.61], [-1.23, 2.55, 41.6], [1.89, 4.64, 40.92], [2.8, 5.88, 40.21], [-6.06, 8.07, 39.91], [1.18, 3.66, 39.73], [-7.7, 5.73, 39.3], [-0.45, 1.32, 39.12], [-4.71, 10.04, 38.82], [-3.79, 11.28, 38.1], [-7.52, 8.38, 37.42], [-0.67, 3.57, 37.43], [1.88, 4.63, 37.26], [2.06, 7.4, 37.11], [-4.79, 12.2, 37.1], [-6.28, 7.76, 36.42], [-0.78, 5.76, 35.75], [-0.36, 1.4, 35.49], [-6.99, 6.78, 35.24], [2.51, 5.64, 34.79], [-4.04, 10.98, 34.61], [0.99, 3.38, 34.22], [1.87, 4.67, 33.53], [-2.08, 1.5, 32.48], [-8.96, 6.73, 33.14], [-6.48, 7.91, 32.86], [-6.05, 10.57, 32.67], [0.8, 5.63, 32.64], [-0.56, 0.99, 31.89], [0.27, 2.38, 31.46], [0.18, 7.91, 31.23], [4.06, 6.39, 30.57]], "relaxed_positions_A": [[-2.31, 10.26, 8.43], [-4.62, 11.63, 7.62], [-4.61, 6.47, 10.12], [-2.3, 8.11, 10.21], [-2.31, 9.79, 12.49], [-4.62, 11.42, 12.49], [-4.62, 6.53, 14.79], [-2.31, 8.16, 14.79], [-2.31, 9.79, 17.1], [-4.62, 11.42, 17.1], [-4.62, 6.53, 19.41], [-2.31, 8.16, 19.41], [-2.31, 9.79, 21.72], [-4.62, 11.42, 21.72], [-4.62, 6.53, 24.03], [-2.31, 8.16, 24.03], [-2.41, 9.68, 26.41], [-4.59, 11.55, 26.5], [-4.73, 6.47, 28.71], [-2.36, 7.96, 28.66], [2.3, 3.73, 8.43], [0.0, 5.1, 7.62], [-4.61, 13.0, 10.12], [-6.92, 8.11, 10.21], [2.31, 3.26, 12.49], [0.0, 4.9, 12.49], [0.0, 0.0, 14.79], [-6.92, 8.16, 14.79], [-6.92, 9.79, 17.1], [0.0, 4.9, 17.1], [0.0, 0.0, 19.41], [-6.92, 8.16, 19.41], [2.31, 3.26, 21.72], [0.0, 4.9, 21.72], [0.0, 0.0, 24.03], [-6.92, 8.16, 24.03], [-6.7, 9.65, 26.44], [0.13, 4.69, 26.16], [-0.07, 0.63, 28.54], [-6.8, 8.4, 28.97], [-2.31, 3.73, 8.43], [-4.62, 5.1, 7.62], [0.01, 6.47, 10.12], [2.31, 8.11, 10.21], [-2.31, 3.26, 12.49], [-4.62, 4.9, 12.49], [0.0, 6.53, 14.79], [-2.31, 1.63, 14.79], [-2.31, 3.26, 17.1], [-4.62, 4.9, 17.1], [0.0, 6.53, 19.41], [2.31, 8.16, 19.41], [-2.31, 3.26, 21.72], [-4.62, 4.9, 21.72], [0.0, 6.53, 24.03], [-2.31, 1.63, 24.03], [-2.41, 3.45, 26.14], [-4.79, 4.89, 26.35], [0.06, 6.95, 27.7], [-2.43, 2.1, 28.55], [-0.6, 6.03, 48.36], [-2.52, 8.22, 47.87], [-2.21, 3.76, 47.61], [-1.28, 5.07, 47.15], [-0.44, 8.75, 46.33], [-2.71, 10.35, 46.33], [-4.84, 4.93, 46.2], [-4.6, 7.74, 46.17], [-2.27, 6.08, 46.17], [0.85, 8.08, 45.45], [-7.5, 6.05, 44.69], [-2.49, 8.26, 44.33], [0.15, 7.09, 44.24], [-4.17, 5.9, 43.8], [-1.51, 4.75, 43.65], [-1.11, 10.18, 43.28], [-4.85, 4.91, 42.59], [-3.96, 8.54, 41.9], [-1.72, 7.0, 41.91], [0.83, 8.05, 41.75], [-3.62, 4.3, 41.59], [-5.85, 5.84, 41.58], [-2.73, 7.92, 40.9], [-1.82, 9.16, 40.19], [-1.45, 4.83, 39.89], [-3.44, 6.94, 39.71], [-3.08, 2.49, 39.28], [-5.07, 4.6, 39.1], [-0.09, 6.8, 38.8], [0.82, 8.04, 38.09], [-2.9, 5.13, 37.4], [-5.28, 6.86, 37.41], [-2.73, 7.91, 37.25], [-2.56, 10.69, 37.09], [-0.18, 8.96, 37.08], [-1.67, 4.52, 36.4], [-5.45, 9.07, 35.71], [-5.03, 4.7, 35.32], [-2.32, 3.53, 35.17], [-2.0, 8.89, 34.72], [0.6, 7.66, 34.68], [-3.75, 6.74, 34.48], [-2.82, 7.86, 33.64], [-6.46, 5.2, 32.84], [-4.13, 3.76, 32.63], [-1.46, 4.29, 32.7], [-1.62, 7.06, 32.76], [-3.83, 8.85, 32.71], [-5.29, 4.65, 31.74], [-4.62, 5.97, 30.9], [-4.05, 10.54, 30.79], [-1.4, 10.13, 30.65], [-5.22, 9.3, 48.36], [2.1, 4.95, 47.87], [-6.82, 7.02, 47.61], [-5.9, 8.33, 47.15], [-5.05, 12.01, 46.33], [1.91, 7.09, 46.33], [-0.23, 1.67, 46.2], [0.01, 4.47, 46.17], [-6.89, 9.35, 46.17], [-3.77, 11.34, 45.45], [-2.89, 2.78, 44.69], [2.13, 4.99, 44.33], [-4.47, 10.35, 44.24], [0.44, 2.63, 43.8], [-6.12, 8.02, 43.65], [3.5, 6.91, 43.28], [-0.24, 1.65, 42.59], [0.66, 5.27, 41.9], [-6.34, 10.26, 41.91], [-3.79, 11.31, 41.75], [-8.23, 7.56, 41.59], [-1.24, 2.57, 41.58], [1.89, 4.66, 40.9], [2.8, 5.9, 40.19], [-6.07, 8.09, 39.89], [1.18, 3.68, 39.71], [-7.7, 5.75, 39.28], [-0.46, 1.34, 39.1], [-4.71, 10.06, 38.8], [-3.8, 11.3, 38.09], [-7.52, 8.4, 37.4], [-0.67, 3.6, 37.41], [1.88, 4.65, 37.25], [2.05, 7.42, 37.09], [-4.8, 12.22, 37.08], [-6.29, 7.78, 36.4], [-0.78, 5.79, 35.74], [-0.36, 1.42, 35.44], [-6.99, 6.8, 35.22], [2.51, 5.67, 34.78], [-4.03, 11.0, 34.58], [1.0, 3.42, 34.24], [1.88, 4.69, 33.54], [-2.06, 1.52, 32.52], [-8.94, 6.74, 33.12], [-6.45, 7.92, 32.84], [-6.04, 10.59, 32.67], [0.81, 5.65, 32.64], [-0.56, 1.01, 31.89], [0.27, 2.41, 31.47], [0.2, 7.94, 31.21], [4.02, 6.42, 30.57]], "largest_force_eV_per_A": 0.061}, "notes_on_the_results": {"warnings": ["r²SCAN inverts InSb's bands, at least with spin–orbit coupling, so its shifts are those of its p and s levels at Γ, which were told apart once beforehand. Its edges are less sure for that."]}, "run_times": ["structure search with the learned potential PET-MAD and D3 (164 atoms): 544 s on 16 vCPUs (AMD EPYC).", "r²SCAN+rVV10 potentials and edges of a bulk crystal in our DFT code, 2 runs (2 to 13 atoms): 5 to 8 s each on 16 vCPUs (AMD EPYC).", "HSE06 band edges of a bulk crystal in our DFT code, 2 runs (2 to 13 atoms): 6 to 15 s each on 16 vCPUs (AMD EPYC).", "r²SCAN+rVV10 relaxation of a slab in our DFT code, 3 runs (60 to 164 atoms): 130 to 851 s each on 16 vCPUs (AMD EPYC, Intel Xeon).", "r²SCAN+rVV10 single point of a slab in our DFT code, 3 runs (60 to 164 atoms): 113 to 655 s each on 16 vCPUs (Intel Xeon)."]}